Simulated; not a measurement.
{"formula": "BaTa5O8", "space_group": "P4/m", "property": "Bader charges", "method": {"name": "r²SCAN, with Bader's analysis of the density", "program": "our DFT code", "known_error": "In our tests on over 100 crystals, our DFT code's and VASP's mean charges of an element differed by 0.01 e in the median, and by about 0.3 e at most, in perchlorates, where our DFT code's match a calculation with all the electrons."}, "notes": ["Sites are numbered by element in the order of the structure's list, and are given only where an element's atoms differ by 0.05 e or more.", "A Bader charge is not an oxidation state: in a salt it's usually smaller, and in an alloy it also counts how the atoms share the space.", "Our own script averages the atoms' charges, and gives any maximum of the density on a bond between two like atoms of a non-metal or metalloid to those atoms.", "Electrons between the atoms, as in an electride, count as an atom's unless the density has a maximum there.", "The values leave out spin–orbit coupling."], "structure": {"cell": {"a": 6.615, "c": 4.105}, "sites": [["Ba", "1a", 0, 0, 0], ["Ta", "1c", 0.5, 0.5, 0], ["Ta", "4k", 0.2149, 0.4, 0.5], ["O", "4j", 0.2026, 0.3848, 0], ["O", "4k", 0.0966, 0.6962, 0.5]], "relaxed_in": "r²SCAN", "starting_structure": "a guess, made by putting other elements into another crystal's structure, and relaxing or resizing it with learned potentials"}, "values": {"mean_charges_e": {"Ba": 1.63, "Ta": 1.8, "O": -1.33}, "charges_of_unlike_sites_e": {"Ta1": 1.31, "Ta2": 1.92}, "mean_basin_volumes_Å3": {"Ba": 22.1, "Ta": 11.9, "O": 12.3}}, "ground_state": {"method": "r²SCAN", "program": "our DFT code", "energy_above_hull_meV_per_atom": 5, "magnetic_order": "none"}, "run_times": {"this_property": ["Our DFT code, r²SCAN single point with Bader charges (14 atoms, 504 k-points): 13 s on 16 vCPUs (AMD EPYC)."]}}